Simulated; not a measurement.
{"series": "Adsorption of compounds of Ti on fluorinated monoclinic ZrO₂(-111), with 18.0 F per nm²", "what_changes": "the ligands", "about": "These values are gathered from the members' own records, and the series may have further members that aren't given here. A pair of members is compared in the methods that have both. The methods disagree on it if two put it in opposite orders, each by more than any stated margin, and it's otherwise too close to tell if one is within that margin. Signs are counted likewise. A percentage is null where the mean size is within the margin. Agreement between methods doesn't show that they're right.", "quantities": [{"quantity": "adsorption energy, in eV", "methods_and_checks": ["Plane-wave PAW DFT, with one adsorbate in a periodic slab's cell. A learned potential proposed the poses, r²SCAN+rVV10 relaxed the best, and the other functionals took its lowest structure, which they relaxed again on metals and left as it was elsewhere, so another form may be lower in them. Each value is for the lowest structure found in which the adsorbate stays whole, counted from the clean slab and the free adsorbate, and is negative for binding. A member that reacted in every start, or in effect in its lowest structure, is missing. Reactions weren't searched for and no barrier was calculated, so a member with no remark on a lower product may be only metastable too. Members can also differ in their cell, as each one's coverage shows, and unlike surfaces in their slab's thickness and in how fully they're ended."], "members": [{"member": "TiCl4", "note": "0.8 per nm²; Cl bonded to the surface's Zr at 2.48 Å, with 1 Ti–Cl bond much stretched, with 3 Zr–F bonds of the slab opened; counted from a metastable form of the clean slab; its class is unchecked against measurements; its own record has a doubt", "r²SCAN+rVV10": -0.97, "rev-vdW-DF2": -0.66, "RPBE-D3": -0.39, "HSE06-D3": -1.21, "ωB97M-V": -1.04}, {"member": "Ti(NMe2)4", "note": "0.8 per nm²; N bonded to the surface's Zr at 2.29 Å, with 2 Zr–O and 3 Zr–F bonds of the slab opened; counted from a metastable form of the clean slab; its class is unchecked against measurements", "r²SCAN+rVV10": -1.93, "rev-vdW-DF2": -1.45, "RPBE-D3": -1.42, "HSE06-D3": -1.87, "ωB97M-V": -1.96}, {"member": "Ti(OiPr)4", "note": "0.6 per nm²; O bonded to the surface's Zr at 2.12 Å, with 2 Zr–O and 2 Zr–F bonds of the slab opened; counted from a metastable form of the clean slab; its class is unchecked against measurements", "r²SCAN+rVV10": -2.4, "rev-vdW-DF2": -1.91, "RPBE-D3": -1.65, "HSE06-D3": -2.44, "ωB97M-V": -2.51}], "agreement": {"margin": 0.05, "all methods": {"on_each_member's_sign": {"agree": 3, "disagree": 0}, "on_each_pair's_order": {"agree": 3, "disagree": 0}}, "rev-vdW-DF2 against r²SCAN+rVV10": {"on_each_member's_sign": {"agree": 3, "disagree": 0}, "on_each_pair's_order": {"agree": 3, "disagree": 0}, "mean_difference": 0.427, "mean_absolute_difference_as_percent_of_the_mean_size": 24.2, "mean_absolute_difference_in_changes_between_members_as_percent_of_their_mean_size": 12.6}, "RPBE-D3 against r²SCAN+rVV10": {"on_each_member's_sign": {"agree": 3, "disagree": 0}, "on_each_pair's_order": {"agree": 3, "disagree": 0}, "mean_difference": 0.613, "mean_absolute_difference_as_percent_of_the_mean_size": 34.7, "mean_absolute_difference_in_changes_between_members_as_percent_of_their_mean_size": 16.8}, "HSE06-D3 against r²SCAN+rVV10": {"on_each_member's_sign": {"agree": 3, "disagree": 0}, "on_each_pair's_order": {"agree": 3, "disagree": 0}, "mean_difference": -0.0733, "mean_absolute_difference_as_percent_of_the_mean_size": 6.4, "mean_absolute_difference_in_changes_between_members_as_percent_of_their_mean_size": 21.0}, "ωB97M-V against r²SCAN+rVV10": {"on_each_member's_sign": {"agree": 3, "disagree": 0}, "on_each_pair's_order": {"agree": 3, "disagree": 0}, "mean_difference": -0.07, "mean_absolute_difference_as_percent_of_the_mean_size": 4.0, "mean_absolute_difference_in_changes_between_members_as_percent_of_their_mean_size": 5.6}}}]}